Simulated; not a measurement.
{"reaction": "TaBr5 + SiH3N(CH3)2 → Ta(N(CH3)2)Br4 + SiH3Br", "what": "Exchange of ligands in the gas: Br on Ta changes places with N(CH3)2 on the Si of SiH3N(CH3)2.", "about": "One reaction of two uncharged molecules in the gas. The first is a precursor for atomic layer or chemical vapour deposition, a fragment of one or the product of its earlier exchanges, and the other a co-reactant, etchant, by-product or radical that it may meet. Such reactions run where doses overlap, and are only analogues of those on a surface. The reaction was listed by rule, so the same pair may react faster in another way, and its molecules may never have been made. Each is taken as a monomer, though some, such as BH3 and many of Al's, dimerise. Formulas show which atoms are joined, and no multiple bonds.", "method": {"program": "PySCF 2.15.1, in Gaussian basis sets with density fitting. Elements beyond Kr have scalar-relativistic core potentials, and lighter ones no relativity.", "search": "The learned potential OrbMol-v2 searched each molecule's shapes, conformers and spins. It sought the path from random guesses with the bonds half made, and by drawing the free molecules together, and followed each saddle down on both sides. Isomers of one complex are taken to interconvert freely.", "structures": "The lowest few forms of each molecule and the lowest path's saddles were relaxed in ωB97X-D3(BJ), in def2-TZVP with def2-SVP on C and H. So were that path's intermediates, and the reactants' complex and the deepest one where the potential binds them by over 34 kJ/mol, in one whole spin. That functional also gave the harmonic vibrations (by finite differences), the dipoles, the Mayer bond orders and the Hirshfeld charges, whose free atoms are spherical, spin-restricted Hartree–Fock ones.", "energies": "Single points on those structures in def2-TZVPD, with no counterpoise correction. ωB97M-V is the main method, and each molecule has the spin that is lowest in it. Open shells are unrestricted, and so is a singlet saddle, pair's complex or molecule with a partly filled d shell, where ωB97X-D3(BJ) finds that lower. Those states were tested for stability only in that functional, from which the others start. The d⁰ molecules of Cr, Ru and Os were tested too, unless a doubt says otherwise, but are taken as open shells only where all four functionals prefer that by 8 kJ/mol or more, since exact exchange favours it. Other singlet molecules are restricted and untested. r²SCAN has no exact exchange, and usually puts barriers too low. Spin–orbit coupling is left out, but for the levels of free O, OH and halogen atoms, which are from separate first-order PBE0 runs in our DFT code.", "thermal_terms": "Ideal gases at 1 bar, of rigid rotors with unscaled harmonic vibrations, each in one conformer. The entropy of modes under about 100 cm⁻¹ is damped by Grimme's formula. All the methods share these terms.", "rates": "Transition-state theory from the free reactants over each saddle, with Eckart's tunnelling. That is in series with their meeting, as hard spheres 5 Å across, and with the products' parting, by detailed balance with such a meeting (or for a single product, with its falling apart at kT/h). They're forward rates, in the limit of high pressure, with any complex in a steady state. An error of 10 kJ/mol changes one eightfold at 300 °C. The shared entropies' error can be tenfold too, and isn't in the spread."}, "known_errors": ["Against measurements on small molecules, ωB97M-V missed three of our five marks. Its reaction enthalpies are off by 7 kJ/mol on average (8%) in 27 cases with no transition metal, which passed, and by 20 (24%) in 14 with one, which missed. Its 16 rates of abstraction are off threefold on average, which passed. Its 12 other rates are off twentyfold, and their changes between like cases by 106%, which missed. The worst are its only two of transition metals: Ti(NMe2)4 with NH3 is ten million times too slow, for no known reason, and Fe(CO)4 with H2, which changes spin, 20,000 times too fast. Its 20 activation energies are off by 7 kJ/mol (42%), which missed. In that order CCSD(T), which lacks that Ti case, is off by 6%, 16%, elevenfold, eightfold and 21%. Four more cases have no calculated rate. Nearly all the rates are of silanes and germanes, and none is of Mo, W, Ru, Rh or Ir, nor of an exchange between centres, a silylation, an addition to an oxo or a transfer of O.", "In 47 random cases with a rate, most of them small, a separate search from other random starts gave one over ten times higher in 1 (2%), by 300,000 times, and over ten times lower in 2.", "DFT refines only the potential's lowest saddle for a stage, unless that fails. "], "molecules": {"TaBr5": {"spin": "singlet", "reacting_bonds": ["Ta–Br 2.46 Å, order 1.15"], "charges_e": ["Ta +0.48"], "dipole_D": 0.01, "symmetry_number": 6}, "SiH3N(CH3)2": {"spin": "singlet", "reacting_bonds": ["Si–N 1.72 Å, order 1.11"], "charges_e": ["Si +0.34"], "dipole_D": 1.06, "symmetry_number": 1}, "Ta(N(CH3)2)Br4": {"spin": "singlet", "reacting_bonds": ["Ta–N 1.90 Å, order 1.37"], "charges_e": ["Ta +0.55"], "dipole_D": 4.64, "symmetry_number": 2}, "SiH3Br": {"spin": "singlet", "reacting_bonds": ["Si–Br 2.21 Å, order 1.13"], "charges_e": ["Si +0.31"], "dipole_D": 1.37, "symmetry_number": 3}}, "reaction_enthalpy_at_298_K_kJ_mol": {"ωB97M-V": -43.0, "PW6B95-D3(BJ)": -35.3, "PBE0-D3(BJ)": -38.2, "r²SCAN-D4": -36.2, "range": "7.7 kJ/mol, 20% of their mean size", "signs": "agree"}, "of_which_zero_point_kJ_mol": 0.0, "reaction_entropy_at_298_K_J_mol_K": 1.7, "ωB97M-V_reaction_free_energy_at_1_bar_kJ_mol": {"100 °C": -43.5, "200 °C": -43.5, "300 °C": -43.5, "400 °C": -43.5}, "paths": [{"whole_spin": "singlet", "tries": 128, "path": "The lowest found. A lower one may exist.", "stages": [{"saddle_between": "the reactants' complex and the products' complex, by descents on the potential, whose saddle is like this one", "imaginary_mode_cm-1": "144i", "enthalpy_over_the_free_reactants_at_298_K_kJ_mol": {"ωB97M-V": 13.6, "PW6B95-D3(BJ)": 9.4, "PBE0-D3(BJ)": 16.7, "r²SCAN-D4": 28.7, "range": "19.3 kJ/mol, 113% of their mean size", "signs": "agree"}, "of_which_zero_point_kJ_mol": 9.2, "entropy_at_298_K_J_mol_K": -208.4, "parting": ["Ta–Br 2.71 Å, order 0.55", "Si–N 2.23 Å, order 0.41"], "forming": ["Ta–N 2.13 Å, order 0.73", "Si–Br 2.36 Å, order 0.80"], "charge_on_the_first_reactants_atoms_e": 0.04, "structure_Å": "Ta 0.00 0.00 0.00; Br -0.62 2.48 0.88; Br 0.57 -2.32 -0.42; Br -2.42 -0.47 -0.24; Br 2.37 0.66 0.15; Br -0.11 1.07 -2.22; C 0.82 -1.04 2.75; H 0.46 -2.07 2.63; H 1.81 -0.96 2.30; H 0.90 -0.81 3.83; N -0.13 -0.09 2.12; C -1.45 -0.30 2.75; H -1.34 -0.29 3.84; H -2.15 0.49 2.45; H -1.87 -1.27 2.44; Si 0.47 1.92 2.89; H 1.84 1.39 2.85; H -0.37 1.54 4.05; H 0.69 3.38 3.14"}], "lowest_complexes_found": [{"what": "the reactants' complex", "enthalpy_over_the_free_reactants_at_298_K_kJ_mol": {"ωB97M-V": -77.4, "PW6B95-D3(BJ)": -75.1, "PBE0-D3(BJ)": -68.8, "r²SCAN-D4": -58.1, "range": "19.3 kJ/mol, 28% of their mean size", "signs": "agree"}, "entropy_at_298_K_J_mol_K": -200.4, "parting": ["Ta–Br 2.49 Å, order 1.08", "Si–N 1.81 Å, order 0.86"], "forming": ["Ta–N 2.43 Å, order 0.37", "Si–Br 3.22 Å, order 0.07"], "charge_on_the_first_reactants_atoms_e": -0.13}]}], "rates": {"°C": [100, 200, 300, 400], "log10_rate_constant_cm3_per_molecule_and_s": {"ωB97M-V": [-19.2, -18.6, -18.2, -17.9], "PW6B95-D3(BJ)": [-18.6, -18.2, -17.8, -17.6], "PBE0-D3(BJ)": [-19.6, -19.0, -18.5, -18.1], "r²SCAN-D4": [-21.3, -20.3, -19.6, -19.1], "range": [2.7, 2.1, 1.8, 1.5]}, "ωB97M-V_log10_chance_per_collision": [-9.6, -9.1, -8.7, -8.4], "ωB97M-V_limited_at_300_°C_by": "a saddle", "ωB97M-V_tunnelling_factor_at_the_highest_saddle": [1.0, 1.0, 1.0, 1.0]}, "run_times": ["search over shapes, conformers and spins, with the learned potential OrbMol-v2, 4 runs (5 to 14 atoms): 15 to 55 s each on 4 vCPUs (AMD EPYC).", "ωB97X-D3(BJ) relaxations and vibrations, and single points in four functionals, in PySCF (6 atoms): 1,615 s on 8 vCPUs (AMD EPYC).", "ωB97X-D3(BJ) relaxations and vibrations, and single points in four functionals, in PySCF, 2 runs (5 to 13 atoms): 60 to 245 s each on 4 vCPUs (AMD EPYC).", "ωB97X-D3(BJ) relaxations and vibrations, and single points in four functionals, in PySCF (14 atoms): 1,961 s on 16 vCPUs (AMD EPYC).", "search for a reaction's path, with the learned potential OrbMol-v2, 2 runs (19 atoms): 541 to 699 s each on 16 vCPUs (AMD EPYC).", "ωB97X-D3(BJ) saddle search and vibrations, and single points in four functionals, in PySCF (19 atoms): 7,515 s on 16 vCPUs (AMD EPYC).", "ωB97X-D3(BJ) relaxation of a complex, its vibrations, and single points in four functionals, in PySCF (19 atoms): 5,445 s on 16 vCPUs (AMD EPYC)."]}